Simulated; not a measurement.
{"formula": "La2Tc2O9", "space_group": "P-1", "property": "magnetic ground state among collinear orders", "method": {"name": "r²SCAN", "program": "dft", "known_error": "On insulators without a U in our tests, it told rightly whether a magnet has a net moment or is an antiferromagnet in 124 of 135, missed measured ordered moments by 0.4 μB on average, and gave an order to 9 of 22 that really have none. Its competing phases and elements may have used any of our builds. Put on one zero, their energies agreed within 0.13 meV per atom in nine of ten, but about one magnetic run in fifty ended in another state."}, "notes": ["The moments are spins alone, and a site's is that within a sphere whose radius is about 0.4 of its atom's shortest bond. That holds only a third to three quarters of a 4d or 5d ion's spin.", "A label such as Tc1 counts that element's sites, in the structure's order."], "caution": "Some of these results are doubtful; see the notes after them.", "structure": {"cell": {"a": 6.993, "b": 7.294, "c": 7.213, "alpha": 72.15, "beta": 83.97, "gamma": 84.84}, "sites": [["La", "2i", 0.1212, 0.4147, 0.2581], ["La", "2i", 0.3523, 0.8392, 0.7367], ["Tc", "2i", 0.2207, 0.9357, 0.275], ["Tc", "2i", 0.3463, 0.3493, 0.7999], ["O", "2i", 0.0035, 0.0847, 0.238], ["O", "2i", 0.1559, 0.7447, 0.4841], ["O", "2i", 0.1547, 0.3576, 0.6517], ["O", "2i", 0.1818, 0.5458, 0.9017], ["O", "2i", 0.2345, 0.8347, 0.0828], ["O", "2i", 0.307, 0.0897, 0.414], ["O", "2i", 0.3479, 0.2056, 0.0543], ["O", "2i", 0.4707, 0.4734, 0.2787], ["O", "2i", 0.4914, 0.1536, 0.7103]], "relaxed_in": "r²SCAN", "starting_structure": "a guess, made by putting other elements into another crystal's structure, and relaxing or resizing it with learned potentials"}, "values": {"magnetic_order": "antiferromagnetic", "kind_of_order_is_decided_in_this_method": true, "net_moment_μB_per_formula_unit": 0.0, "site_moments_μB": {"Tc1": [0.23, -0.23], "Tc2": [0.65, -0.65], "O1": [0.06, -0.06], "O2": [0.07, -0.07], "O3": [0.05, -0.05], "O4": [0.05, -0.05], "O8": [0.07, -0.07]}, "list_of_orders": [{"order": "the ground state's order (spins opposed in all of the Tc1–Tc2 pairs at 3.92 Å, none of the Tc1–Tc1 pairs at 4.50 Å, none of the Tc2–Tc2 pairs at 4.61 Å and none of the Tc1–Tc2 pairs at 4.81 Å)", "energy_meV_per_magnetic_atom": -18.6}, {"order": "spins opposed in all of the Tc1–Tc2 pairs at 3.92 Å, all of the Tc1–Tc1 pairs at 4.50 Å, all of the Tc2–Tc2 pairs at 4.61 Å and all of the Tc1–Tc2 pairs at 4.81 Å", "energy_meV_per_magnetic_atom": -17.8}, {"order": "spins opposed in all of the Tc1–Tc2 pairs at 3.92 Å, none of the Tc1–Tc1 pairs at 4.50 Å, all of the Tc2–Tc2 pairs at 4.61 Å and half of the Tc1–Tc2 pairs at 4.81 Å", "energy_meV_per_magnetic_atom": -17.3}, {"order": "parallel spins", "energy_meV_per_magnetic_atom": 0}]}, "ground_state": {"method": "r²SCAN", "program": "dft", "energy_above_hull_meV_per_atom": 0}, "notes_on_the_results": {"notes": ["By their coarse meshes of k-points, the list's energies can be several meV off.", "Spins are parallel out to 4.61 Å, and opposed in all of the Tc2–Tc2 pairs at 4.88 Å and in all at 5.41 Å. That leaves out the Tc atoms with smaller moments. The spins form (001) layers 2.7 to 4.1 Å apart, two up and two down. The pairs that O bridges at over 140° are Tc–O–Tc at 3.89 Å (142°), all opposed.", "This is the lowest state found from 17 collinear starts. The list's distances and energies, per magnetic atom, are from rougher runs with fewer k-points, on the structure relaxed from parallel spins. With the two compared states relaxed and with the full k-points, this state lies 22 meV per magnetic atom below parallel spins. The list leaves out further states, from −16.6 up. The atoms that count as magnetic here are half of the Tc.", "Without a U, the gap in r²SCAN of a compound with moments on an open d shell can be several times too narrow."]}}